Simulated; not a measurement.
{"series": "Adsorption of trimethylsilyl compounds, Me3SiX, on bare wurtzite ZnO(10-10)", "what_changes": "the group X", "about": "These values are gathered from the members' own records, and the series may have further members that aren't given here. A pair of members is compared in the methods that have both. The methods disagree on it if two put it in opposite orders, each by more than any stated margin, and it's otherwise too close to tell if one is within that margin. Signs are counted likewise. A percentage is null where the mean size is within the margin. Agreement between methods doesn't show that they're right.", "quantities": [{"quantity": "adsorption energy, in eV", "methods_and_checks": ["Plane-wave PAW DFT, with one adsorbate in a periodic slab's cell. A learned potential proposed the poses, r²SCAN+rVV10 relaxed the best, and the other functionals took its lowest structure, which they relaxed again on metals and left as it was elsewhere, so another form may be lower in them. Each value is for the lowest structure found in which the adsorbate stays whole, counted from the clean slab and the free adsorbate, and is negative for binding. A member that reacted in every start, or in effect in its lowest structure, is missing. Reactions weren't searched for and no barrier was calculated, so a member with no remark on a lower product may be only metastable too. Members can also differ in their cell, as each one's coverage shows, and unlike surfaces in their slab's thickness and in how fully they're ended."], "members": [{"member": "SiHMe3", "note": "0.7 per nm²; H bonded to the surface's Zn at 1.79 Å; the search also met a lower product of a reaction, at -1.79 eV in r²SCAN+rVV10; its class is unchecked against measurements", "r²SCAN+rVV10": -0.95, "rev-vdW-DF2": -0.78, "RPBE-D3": -0.91, "HSE06-D3": -0.98, "ωB97M-V": -0.88}, {"member": "SiMe3Cl", "note": "0.7 per nm²; Cl bonded to the surface's Zn at 2.49 Å; the search also met a lower product of a reaction, at -2.33 eV in r²SCAN+rVV10; its class is unchecked against measurements", "r²SCAN+rVV10": -0.96, "rev-vdW-DF2": -0.76, "RPBE-D3": -0.85, "HSE06-D3": -1.0, "ωB97M-V": -0.93}, {"member": "SiMe3(NMe2)", "note": "0.7 per nm²; N bonded to the surface's Zn at 2.13 Å; its class is unchecked against measurements", "r²SCAN+rVV10": -1.68, "rev-vdW-DF2": -1.39, "RPBE-D3": -1.64, "HSE06-D3": -1.63, "ωB97M-V": -1.67}, {"member": "SiMe3(NHSiMe3)", "note": "0.5 per nm²; N bonded to the surface's Zn at 2.13 Å, hydrogen-bonded; the search also met a lower product of a reaction, at -2.61 eV in r²SCAN+rVV10; its class is unchecked against measurements", "r²SCAN+rVV10": -1.74, "rev-vdW-DF2": -1.41, "RPBE-D3": -1.73, "HSE06-D3": -1.81, "ωB97M-V": -1.72}], "agreement": {"margin": 0.05, "all methods": {"on_each_member's_sign": {"agree": 4, "disagree": 0}, "on_each_pair's_order": {"agree": 4, "disagree": 0, "too_close_to_tell": 2}}, "rev-vdW-DF2 against r²SCAN+rVV10": {"on_each_member's_sign": {"agree": 4, "disagree": 0}, "on_each_pair's_order": {"agree": 4, "disagree": 0, "too_close_to_tell": 2}, "mean_difference": 0.247, "mean_absolute_difference_as_percent_of_the_mean_size": 18.6, "mean_absolute_difference_in_changes_between_members_as_percent_of_their_mean_size": 18.4}, "RPBE-D3 against r²SCAN+rVV10": {"on_each_member's_sign": {"agree": 4, "disagree": 0}, "on_each_pair's_order": {"agree": 5, "disagree": 0, "too_close_to_tell": 1}, "mean_difference": 0.05, "mean_absolute_difference_as_percent_of_the_mean_size": 3.8, "mean_absolute_difference_in_changes_between_members_as_percent_of_their_mean_size": 9.7}, "HSE06-D3 against r²SCAN+rVV10": {"on_each_member's_sign": {"agree": 4, "disagree": 0}, "on_each_pair's_order": {"agree": 5, "disagree": 0, "too_close_to_tell": 1}, "mean_difference": -0.0225, "mean_absolute_difference_as_percent_of_the_mean_size": 3.6, "mean_absolute_difference_in_changes_between_members_as_percent_of_their_mean_size": 12.0}, "ωB97M-V against r²SCAN+rVV10": {"on_each_member's_sign": {"agree": 4, "disagree": 0}, "on_each_pair's_order": {"agree": 4, "disagree": 0, "too_close_to_tell": 2}, "mean_difference": 0.0325, "mean_absolute_difference_as_percent_of_the_mean_size": 2.4, "mean_absolute_difference_in_changes_between_members_as_percent_of_their_mean_size": 6.1}}}]}